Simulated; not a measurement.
{"property": "energy of slip along a plane", "host": "ZnO", "host_structure": "wurtzite", "slip": "slip by 1/3[1 -1 0 0] on (0 0 0 1), in the glide set", "condition": "−2% of biaxial strain", "series": ["The slip by 1/3[1 -1 0 0] on (0 0 0 1), in the glide set in wurtzite ZnO, by biaxial strain"], "definition": "It's the generalised stacking-fault energy: the excess over the perfect crystal, for each unit of area, as the crystal above a plane slips on that below. Its highest value is the unstable fault energy, and isn't a dislocation's Peierls barrier. On the straight path the atoms and the cell relax only along the normal. No atom relaxes along the vector, and the plane keeps its smallest cell, so a lower route may exist. Where the plane has unlike gaps between its layers of atoms, the curve is for one of them, which the structure shows. The strain lies in the fault's plane, and the crystal is free along the normal.", "method": "r²SCAN, with plane waves and PAW, in a leaning periodic cell of 16 atoms with no vacuum, and one slip plane in its 21 Å. The learned potential PET-MAD mapped 77 shifts, up to 0.7 Å to either side of the straight path, in the unstrained neutral crystal. It found no route over 4% lower, and r²SCAN's top fell by under 2% when it was shaken and freed sideways. The plane waves faded out smoothly about a cutoff of 540 eV, with Gaussian smearing of 0.05 eV, and energies are taken to zero width. It was relaxed on 9×9×1 k-points, and its energy is on 15×15×1. The DFT code's search for lower electronic states ran on each final structure, and included magnetic ones. HSE06, PBEsol and LDA repeated the highest points and the end as single points on r²SCAN's structures, at 510, 510 and 510 eV. The structures were scaled by 0.999 for PBEsol and 0.986 for LDA, which brings the pure host to that functional's own volume. HSE06 took the coarser mesh, and its energies add r²SCAN's change from that to the finer one. There is no spin–orbit coupling, and no vibration or temperature. Neighbours are listed out to 2.40 Å, or to 1.22 times the nearest one's distance if that is more.", "known_errors": "The energy of slip hasn't been checked against measurements. Cells half as long again moved six curves' tops by 0.3% on average. A search on a wider grid, with about four times the points, found no lower unbroken path for any of 20 curves drawn at random. The effect of strain or of carriers hasn't been checked against measurements.", "geometry_r2SCAN": {"vector_in_the_printed_cells_ang": [0.0, 1.831, 0.0], "its_length_ang": 1.831, "gap_between_the_atomic_planes_ang": 0.694}, "straight_path": {"highest_energy_mJ_per_m2": {"r2SCAN": 1077, "HSE06": 1092, "PBEsol": 1012, "LDA": 1121}, "agreement": "The methods agree on the sign. They span 109, or 10% of their mean size.", "its_share_of_the_vector": 0.5, "steepest_slope_r2SCAN_GPa": 19.22, "curve_r2SCAN": {"share_of_the_vector": [0.1, 0.2, 0.3, 0.4, 0.5, 0.6, 0.7, 0.8, 0.9, 1.0], "energy_mJ_per_m2": [192, 536, 829, 1012, 1077, 1024, 853, 571, 236, 48.2], "restoring_stress_GPa": [17.41, 18.38, 13.22, 6.74, 0.32, -6.1, -12.58, -17.8, -17.01, 0.0], "expansion_along_the_normal_ang": [0.04, 0.11, 0.17, 0.21, 0.22, 0.21, 0.18, 0.12, 0.05, 0.02], "gap_on_the_mesh_eV": [1.57, 1.44, 1.32, 1.24, 1.21, 1.23, 1.3, 1.4, 1.52, 1.56], "shortest_distance_across_the_plane_ang": ["O–Zn 1.89", "O–Zn 1.86", "O–Zn 1.84", "O–Zn 1.83", "O–Zn 1.83", "O–Zn 1.83", "O–Zn 1.84", "O–Zn 1.86", "O–Zn 1.89", "O–Zn 1.96"]}, "at_the_highest_point_r2SCAN": {"on_the_coarser_mesh_mJ_per_m2": 1077, "nearest_inequivalent_atoms": [{"element": "O", "height_ang": -3.1, "neighbours_ang": "1 Zn at 1.950, 3 Zn at 1.963", "bader_charge_e": -1.28}, {"element": "Zn", "height_ang": -2.39, "neighbours_ang": "1 O at 1.935, 3 O at 1.963", "bader_charge_e": 1.3}, {"element": "O", "height_ang": -0.46, "neighbours_ang": "2 Zn at 1.830, 1 Zn at 1.935", "bader_charge_e": -1.27}, {"element": "Zn", "height_ang": 0.46, "neighbours_ang": "2 O at 1.830, 1 O at 1.946", "bader_charge_e": 1.25}, {"element": "O", "height_ang": 2.4, "neighbours_ang": "1 Zn at 1.946, 3 Zn at 1.965", "bader_charge_e": -1.29}, {"element": "Zn", "height_ang": 3.12, "neighbours_ang": "1 O at 1.950, 3 O at 1.965", "bader_charge_e": 1.29}], "cell_ang": [[3.171, 0.0, 0.0], [1.585, 2.746, 0.0], [0.0, 0.915, 21.484]], "atoms_ang": ["Zn 1.585 0.915 0.247", "O 1.585 0.915 2.197", "Zn 3.171 1.831 2.910", "O 3.171 1.831 4.860", "Zn 1.585 0.915 5.573", "O 1.585 0.915 7.523", "Zn 3.171 1.831 8.233", "O 3.171 1.831 10.168", "Zn 1.585 1.831 11.081", "O 1.585 1.831 13.028", "Zn 3.171 2.746 13.741", "O 3.171 2.746 15.691", "Zn 1.585 1.831 16.404", "O 1.585 1.831 18.355", "Zn 3.171 2.746 19.067", "O 3.171 2.746 21.018"]}}, "energy_at_the_straight_path's_end_mJ_per_m2": {"r2SCAN": 48.2, "HSE06": 57.8, "PBEsol": 37.1, "LDA": 36.5}, "perfect_crystal_r2SCAN": {"space_group": "P6_3mc (186)", "unstrained_cell_to_which_the_indices_refer": {"a_ang": 3.236, "b_ang": 3.236, "c_ang": 5.212, "alpha": 90.0, "beta": 90.0, "gamma": 120.0}, "bulk_modulus_at_fixed_shape_and_sites_GPa": 150, "unstrained_gap_eV": 1.26, "stress_xx_yy_zz_GPa_tension_positive": [-4.6, -4.6, 0.0], "atoms": [{"element": "Zn", "neighbours_ang": "3 O at 1.958, 1 O at 1.963", "bader_charge_e": 1.29}, {"element": "O", "neighbours_ang": "3 Zn at 1.958, 1 Zn at 1.963", "bader_charge_e": -1.29}]}, "run_times": ["r²SCAN relaxation of the perfect crystal, in the DFT code (4 atoms): 13 s on 8 vCPUs (AMD EPYC).", "a search of paths of slip on the learned potential PET-MAD (8 atoms): 18 s on 16 vCPUs (Intel Xeon).", "r²SCAN single points of the perfect crystal, in the DFT code (16 atoms): 35 s on 8 vCPUs (AMD EPYC).", "r²SCAN relaxations and single points along a slip, in the DFT code, 2 runs (16 atoms): 67 to 462 s each on 16 vCPUs (AMD EPYC, Intel Xeon 6975P-C).", "HSE06 single points on r²SCAN's structures, in the DFT code (16 atoms): 393 s on 16 vCPUs (AMD EPYC).", "PBEsol search for the perfect crystal's volume, in the DFT code (4 atoms): 4 s on 8 vCPUs (AMD EPYC).", "PBEsol single points on r²SCAN's structures, in the DFT code (16 atoms): 63 s on 16 vCPUs (Intel Xeon).", "LDA search for the perfect crystal's volume, in the DFT code (4 atoms): 6 s on 8 vCPUs (AMD EPYC).", "LDA single points on r²SCAN's structures, in the DFT code (16 atoms): 40 s on 16 vCPUs (AMD EPYC)."]}